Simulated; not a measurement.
{"formula": "Ba4PdTi2O10", "space_group": "Cmce", "property": "lattice thermal conductivity", "of": {"temperature_K": 300}, "method": {"name": "the phonons' Boltzmann equation with three-phonon, four-phonon and isotope scattering, and wave-like tunnelling between branches, on forces from r²SCAN", "program": "The DFT code, phono3py 4.13 and FourPhonon 1.3, with our own scripts for the force constants", "known_error": "In our test of r²SCAN near 300 K on 44 crystals that are bonded in three dimensions, it lay typically 13% above single crystals' measured values and 50% above polycrystals', and one in ten was off by a factor of 2."}, "notes": ["The crystal is taken as perfectly ordered, and any mixing of its elements on one kind of site, as in a solid solution, would usually lower the conductivity, and greatly if their masses differ widely.", "The conductivity is a mean over directions, for the perfect lattice as it is at 0 K, whether or not that survives to this temperature.", "The force constants were fitted to the forces in 44 randomly displaced supercells, with Born charges found by perturbation theory with r²SCAN.", "The strongest bonds set the cubic forces' share, which says little of a loosely held atom.", "The carriers' medians are weighted by the heat that each mode carries, and that of the free path needn't be the product of the other two. These medians follow whichever modes still carry the heat, so more scattering can raise them.", "Branches are counted from the lowest at each wavevector.", "The phonons' mesh has 162 wavevectors, and a listed mode's share of the heat is that of all its equivalent wavevectors together. The modes nearest Γ also stand for the longer waves that the mesh misses, so their shares, and those of the lowest frequencies, depend on the mesh.", "Tunnelling between branches is in the conductivity, and is left out of the shares of the heat and of the medians.", "An element's sites are numbered in the order in which the structure lists them.", "Wavevectors q are in the reciprocal axes of the conventional cell.", "The remaining notes are on the crystal's structure and ground state.", "In our tests on compounds of Rh, Ir, Pd, Pt or Au with oxygen or a halogen, the gap in r²SCAN was typically 30 to 50% narrower than HSE06's, which may itself be too wide."], "structure": {"cell": {"a": 5.783, "b": 13.387, "c": 13.096}, "sites": [["Ba", "8f", 0, 0.0313, 0.3599], ["Ba", "8f", 0, 0.2348, 0.1036], ["Pd", "4a", 0, 0, 0], ["Ti", "8f", 0, 0.1356, 0.845], ["O", "8e", 0.25, 0.3768, 0.25], ["O", "8f", 0, 0.0353, 0.1502], ["O", "8f", 0, 0.2312, 0.3539], ["O", "16g", 0.2253, 0.1079, 0.962]], "relaxed_in": "r²SCAN", "starting_structure": "a guess, made by putting other elements into another crystal's structure, and relaxing or resizing it with learned potentials"}, "values": {"conductivity_W_per_m_K": 1.9, "conductivity_by_axis_W_per_m_K": {"a": 2.2, "b": 1.4, "c": 2.0}, "isotopically_pure_conductivity_W_per_m_K": 1.9, "conductivity_in_100_nm_grains_W_per_m_K": 1.6, "conductivity_by_axis_within_one_100_nm_grain_W_per_m_K": {"a": 1.9, "b": 1.2, "c": 1.7}, "frequency_below_which_heat_is_carried_in_100_nm_grains_cm-1": {"50%": 70, "90%": 378}, "percent_of_heat_by_the_lowest_three_branches_in_100_nm_grains": 40, "lattice_thermal_diffusivity_mm2_per_s": 0.82, "isochoric_heat_capacity_MJ_per_m3_K": 2.26, "heat_carriers": {"median_free_path_nm": 11, "median_speed_km_per_s": 2.4, "median_lifetime_ps": 4.8, "percent_of_heat_capacity_that_carries_half_the_heat": 1.0}, "frequency_below_which_heat_is_carried_cm-1": {"50%": 56, "90%": 349}, "percent_of_heat_by_frequency_cm-1": {"0 to 50": 46, "50 to 100": 23, "100 to 150": 8, "150 to 200": 5, "200 to 250": 2, "250 to 300": 3, "300 to 350": 3, "350 to 400": 3, "400 to 450": 2, "450 to 500": 1, "over 500": 4}, "percent_of_heat_by_branch": {"1": 20, "2": 20, "3": 8, "4": 2, "5": 2, "6": 3, "7 to 102": 44}, "modes_that_carry_the_most_heat": [{"branch": 2, "at": "q = (1/9, 0, 0)", "equivalent_wavevectors": 2, "frequency_cm-1": 17, "speed_km_per_s": 2.6, "lifetime_ps": 53, "percent_of_heat": 3.5}, {"branch": 3, "at": "q = (0, 0, 1/3)", "equivalent_wavevectors": 2, "frequency_cm-1": 40, "speed_km_per_s": 4.0, "lifetime_ps": 12, "percent_of_heat": 3.1}, {"branch": 1, "at": "q = (1/9, 0, 0)", "equivalent_wavevectors": 2, "frequency_cm-1": 17, "speed_km_per_s": 2.7, "lifetime_ps": 37, "percent_of_heat": 2.6}, {"branch": 1, "at": "q = (0, 1/3, 0)", "equivalent_wavevectors": 2, "frequency_cm-1": 22, "speed_km_per_s": 2.6, "lifetime_ps": 26, "percent_of_heat": 2.6}, {"branch": 1, "at": "q = (1/9, 1/3, 1/3)", "equivalent_wavevectors": 8, "frequency_cm-1": 36, "speed_km_per_s": 2.4, "lifetime_ps": 10, "percent_of_heat": 2.5}, {"branch": 2, "at": "q = (1/9, 0, 1/3)", "equivalent_wavevectors": 4, "frequency_cm-1": 31, "speed_km_per_s": 2.7, "lifetime_ps": 14, "percent_of_heat": 2.4}, {"branch": 1, "at": "q = (1/9, 0, 1/3)", "equivalent_wavevectors": 4, "frequency_cm-1": 31, "speed_km_per_s": 2.8, "lifetime_ps": 13, "percent_of_heat": 2.4}, {"branch": 1, "at": "q = (0, 0, 1/3)", "equivalent_wavevectors": 2, "frequency_cm-1": 24, "speed_km_per_s": 2.7, "lifetime_ps": 21, "percent_of_heat": 2.4}], "heat_capacity_weighted_anharmonic_linewidth_percent_of_frequency": 2.9, "cubic_forces_at_classical_thermal_displacements_percent_of_harmonic": 16, "four_phonon_percent_of_heat_carrying_phonons_scattering": 14, "tunnelling_percent_of_conductivity": 23}, "ground_state": {"method": "r²SCAN", "program": "dft", "energy_above_hull_meV_per_atom": 0, "magnetic_order": "none"}, "notes_on_the_results": {"notes": ["The conductivity would be 19% higher without four-phonon scattering, and unchanged in the relaxation-time approximation.", "Our own correction for the longest sound waves, which phono3py's mesh samples poorly, gives 11% of the conductivity.", "The grains' walls are taken to scatter every phonon. The conductivity in grains includes 0.44 W/(m K) of tunnelling, which was calculated again with the walls' scattering added to the modes' widths. The values by axis within one grain include tunnelling.", "Tunnelling isn't calculated again for the mean values without four-phonon scattering and with one isotope of each element, but is held at 0.44 W/(m K).", "By the fitted force constants, the lowest optical mode at Γ is 55 cm⁻¹, with 56% of its kinetic energy on Ba (43% on Ba2 and 13% on Ba1), 27% on O (16% on O3) and 11% on Pd; and the lowest mode of the waves that double the cell, at q = (0, 0, 1/2), is 35 cm⁻¹, moving the atoms mostly along a, with 63% of its kinetic energy on Ba (32% on Ba2 and 31% on Ba1), 17% on O and 11% on Ti. Under 40 cm⁻¹ the fit can be off by tens of cm⁻¹, and can hide a weak instability. A mode can be low because its atoms are heavy, so these shares needn't show which atom is held most loosely.", "A separate calculation of its harmonic spectrum, by frozen waves, found no imaginary mode at its own wavevectors."]}, "run_times": {"this_property": ["Drawing of randomly displaced supercells: 3 s on 4 vCPUs (AMD EPYC).", "r²SCAN single point, 48 runs: from 11 s (102 atoms, 4 k-points) to 54 s (170 atoms, 4 k-points) on 16 vCPUs (AMD EPYC), summing to 19 min.", "r²SCAN DFPT permittivity and Born charges with their ground state (34 atoms, 30 k-points, further k-points of its own for the field's response): 44 s on 16 vCPUs (AMD EPYC).", "phono3py and FourPhonon, phonon Boltzmann transport with three-phonon scattering and randomly sampled four-phonon processes, after a fit of force constants to given forces (34 atoms, 162 three-phonon q-points): 6.7 min on 16 vCPUs (Intel Xeon).", "Together these used 7.1 vCPU-hours."]}}